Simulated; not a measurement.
{"property": "nucleation of a metal on a surface: a small cluster, flat against heaped", "metal": "Mg", "atoms": 2, "substrate": "Ir(111)", "series": ["Mg clusters on Ir(111), by the number of atoms", "Clusters of 2 atoms on Ir(111), by the metal", "Clusters of 2 Mg atoms, by the substrate"], "slab": "The slab was cut from the bulk crystal, and its lowest 32 atoms are held. Its cell has 64 atoms.", "method": "Plane-wave PAW DFT, with a dipole correction, a 3×3 k-mesh and 0.15 eV of Gaussian smearing, from which the energies are extrapolated to none. r²SCAN+rVV10 (cutoff 570 eV) chose the structures. RPBE (420 eV) and PBEsol (420 eV) relaxed those again wherever they give a value, with no wider search. Each of these has its own lattice constant. In the DFT code each final energy had a search for lower electronic states with collinear spins, which doesn't try every magnetic order. There is no spin–orbit, zero-point or thermal term, and no vibrations were calculated. The free atom is in each method's lowest state, which needn't be the real atom's.", "search": "The learned potentials PET-MAD-S v1.6.0 and PET-OMat-S v1.0.0 (with D3) relaxed 200 random, grown and altered starts, and any that split or came within 4.3 Å of its periodic image was dropped. r²SCAN+rVV10 at 450 eV on a 2×2 k-mesh shifted off Γ began to relax 11 of their low structures, and went on with 8, of which 3 had the full settings. A potential also chose some of the relaxations' steps, but every structure here ends on DFT's own forces (at most 0.06 eV/Å, or 0.08 in the other relaxed methods).", "definitions": "A cluster is heaped if an atom sits on top of others, or stands over 1.2 Å above one and clearly further from the slab, so an upright one counts. Any other is called flat, and can be tilted, puckered or even three-dimensional. Either may be a saddle. One under which a bond of the slab has parted counts apart, as reacted. Reactions, alloying and defects weren't searched for. But for their difference, the energies are of the lower of flat and heaped, and a positive binding is a gain.", "known_errors": "This method missed our own marks against measurements. In r²SCAN+rVV10, dimers' binding on metals had a median error of 47% (0.09 eV; always guessing the measured median gives 34%), too strong in 6 of 14, with the right sign in 10 of 11 changes over 0.1 eV. Lone atoms' binding, nearly all on metals, had a median error of 26% (0.53 eV; always guessing the measured median gives 15%), too strong in 21 of 26, with the right sign in 48 of 62 changes over 0.1 eV. Whether the flat cluster of six is the lower gave the observed wetting in 50 of 59 pairs, and wrongly said 'wets' in 9 and 'does not wet' in 0, while guessing that metals alone are wetted gets 50. No nitride, silica or passivated face was among these. A search of twice the effort from another seed, on 25 random pairs of this sort, ended over 0.1 eV lower for 8 of 129 structures and as much higher for 1 (by at most 1.2 eV, or 11% of that one's binding against free atoms). It found 6 forms that the first hadn't, and missed 3. With a denser mesh (and a metal one layer thicker) or a wider sheet, the binding per atom of 12 clusters of four against free atoms moved by at most 0.09 eV (2%). Heaped less flat moved by at most 0.11 eV (10% of its mean size), but for one case whose new search missed the lowest heap, by 2.0 eV.", "energies_eV": {"binding per atom, against lone adatoms": {"r²SCAN+rVV10": -0.09, "RPBE": -0.07, "PBEsol": -0.1}, "binding of the last atom, against a lone adatom": {"r²SCAN+rVV10": -0.19, "RPBE": -0.14, "PBEsol": -0.21}, "energy per atom over the bulk metal": {"r²SCAN+rVV10": -1.08, "RPBE": -0.78, "PBEsol": -1.0}, "binding per atom, against free atoms": {"r²SCAN+rVV10": 2.9, "RPBE": 2.12, "PBEsol": 2.71}}, "agreement_on_the_sign": {"binding per atom, against lone adatoms": "all 3 methods agree"}, "forms_not_found": {"heaped": "Of the heaped structures that r²SCAN+rVV10 followed, 5 became flat."}, "structures_in_r²SCAN+rVV10": {"surface_cell_ang": [[10.84, 0.0], [5.42, 9.39]], "flat": {"shape": "a line", "raised_atoms": 0, "distances_between_neighbours_ang": [3.37], "each_atom's_nearest_in_the_slab_ang": ["Ir 2.60, Ir 2.60, Ir 2.62", "Ir 2.61, Ir 2.61, Ir 2.63"], "heights_over_the_clean_slab's_highest_atom_but_H_ang": [2.09, 2.12], "largest_move_of_a_slab_atom_but_H_ang": 0.09, "bader_charge_e": 2.67, "atoms'_Hirshfeld_moments_muB": [0.0, 0.0], "moment_of_the_cell_muB": 0.0, "work_function_eV": 3.78, "binding_within_the_cluster_lifted_off_and_frozen_eV": 0.13, "binding_of_that_frozen_cluster_to_the_slab_eV": 5.67, "distance_to_its_periodic_image_ang": 8.1, "atoms_from_its_middle_ang": ["Mg -1.46 -0.84 -0.01", "Mg 1.46 0.84 0.01"], "nearest_slab_atoms_ang": ["Ir -2.77 0.03 -2.08", "Ir -1.36 -2.42 -2.08", "Ir 2.75 -0.03 -2.08", "Ir 1.35 2.39 -2.08", "Ir 0.01 0.00 -2.02"]}}, "lone_adatom": {"binding_against_the_free_atom_eV": {"r²SCAN+rVV10": 2.99, "RPBE": 2.19, "PBEsol": 2.82}, "in_r²SCAN+rVV10": {"each_atom's_nearest_in_the_slab_ang": ["Ir 2.61, Ir 2.61, Ir 2.61"], "heights_over_the_clean_slab's_highest_atom_but_H_ang": [2.06], "largest_move_of_a_slab_atom_but_H_ang": 0.07, "bader_charge_e": 1.41, "atoms'_Hirshfeld_moments_muB": [0.0], "moment_of_the_cell_muB": 0.0, "work_function_eV": 4.38}}, "free_atom's_unpaired_electrons": {"r²SCAN+rVV10": 0.0, "RPBE": 0.0, "PBEsol": 0.0}, "bulk_metal_cohesive_energy_eV": {"r²SCAN+rVV10": 1.82, "RPBE": 1.33, "PBEsol": 1.72}, "clean_slab_in_r²SCAN+rVV10": {"work_function_eV": 5.57}, "run_times": ["search for a cluster's structures on the learned potential PET-MAD-S v1.6.0, 2 runs (65 to 66 atoms): 131 to 368 s each on 8 vCPUs (AMD EPYC).", "search for a cluster's structures on the learned potential PET-OMat-S v1.0.0, 2 runs (65 to 66 atoms): 121 to 205 s each on 8 vCPUs (AMD EPYC).", "r²SCAN+rVV10 points of a first look at a cluster (first steps chosen on PET-MAD-S v1.6.0, corrected to them), in the DFT code, 5 runs (65 to 66 atoms): 17 to 28 s each on one H100.", "r²SCAN+rVV10 points of a first look at a cluster (first steps chosen on PET-OMat-S v1.0.0, corrected to them), in the DFT code, 11 runs (65 to 66 atoms): 15 to 25 s each on one H100.", "r²SCAN+rVV10 points that relax a cluster (first steps chosen on PET-OMat-S v1.0.0, corrected to them), in the DFT code, 4 runs (66 atoms): 26 to 46 s each on one H100.", "r²SCAN+rVV10 points that relax a cluster, with the search for lower states (first steps chosen on PET-MAD-S v1.6.0, corrected to them), in the DFT code, 2 runs (65 to 66 atoms): 61 to 63 s each on one H100.", "r²SCAN+rVV10 points that relax a cluster, with the search for lower states (first steps chosen on PET-OMat-S v1.0.0, corrected to them), in the DFT code, 3 runs (65 to 66 atoms): 45 to 107 s each on one H100.", "RPBE points that relax a cluster, with the search for lower states (first steps chosen on PET-MAD-S v1.6.0, corrected to them), in the DFT code, 2 runs (65 to 66 atoms): 27 to 28 s each on one H100.", "PBEsol points that relax a cluster, with the search for lower states (first steps chosen on PET-MAD-S v1.6.0, corrected to them), in the DFT code, 2 runs (65 to 66 atoms): 26 to 27 s each on one H100.", "r²SCAN+rVV10 single points of a cluster lifted off its slab, with the search for lower states, in the DFT code (2 atoms): 11 s on one H100.", "r²SCAN+rVV10 relaxation of a bulk metal in the DFT code, 2 runs (1 to 2 atoms): 12 to 13 s each on 8 vCPUs (AMD EPYC).", "r²SCAN+rVV10 relaxation of a clean slab (64 atoms): 576 s on 16 vCPUs (AMD EPYC).", "test of whether clusters break a slab's bonds, on the learned potential PET-MAD-S v1.6.0 (68 atoms): 100 s on 4 vCPUs (AMD EPYC).", "test of whether clusters break a slab's bonds, on the learned potential PET-OMat-S v1.0.0 (68 atoms): 54 s on 4 vCPUs (AMD EPYC).", "RPBE relaxation of a bulk metal in the DFT code, 2 runs (1 to 2 atoms): 7 to 9 s each on 8 vCPUs (AMD EPYC).", "RPBE relaxation of a clean slab, 2 runs (64 atoms): 17 to 222 s each on 16 vCPUs (AMD EPYC).", "PBEsol relaxation of a bulk metal in the DFT code, 2 runs (1 to 2 atoms): 7 to 8 s each on 8 vCPUs (AMD EPYC).", "PBEsol relaxation of a clean slab, 2 runs (64 atoms): 17 to 204 s each on 16 vCPUs (AMD EPYC).", "r²SCAN+rVV10 single point of a clean slab, with the search for lower states, in the DFT code (64 atoms): 574 s on 16 vCPUs (AMD EPYC).", "r²SCAN+rVV10 states of a free atom in the DFT code (1 atoms): 65 s on 8 vCPUs (AMD EPYC).", "RPBE single point of a clean slab, with the search for lower states, in the DFT code (64 atoms): 209 s on 16 vCPUs (AMD EPYC).", "RPBE states of a free atom in the DFT code (1 atoms): 7 s on 8 vCPUs (AMD EPYC).", "PBEsol single point of a clean slab, with the search for lower states, in the DFT code (64 atoms): 223 s on 16 vCPUs (AMD EPYC).", "PBEsol states of a free atom in the DFT code (1 atoms): 6 s on 8 vCPUs (AMD EPYC)."]}